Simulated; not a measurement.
{"material": "P4/nmm SnO(001) on I4₁/amd TiO₂(112)", "family": "junctions of semiconductors and insulators", "design": {"substrate": "TiO2 I4_1/amd", "film": "SnO", "fit": 1}, "method": "One abrupt interface between two stoichiometric slabs in vacuum, at 0 K, with the film strained to the substrate. Indices are on the axes of each space group's standard setting. Each crystal was relaxed beforehand in r²SCAN+rVV10 in VASP. The learned potential PET-MAD ranked its faces and endings, and with D3 chose the arrangement, and but for magnetic metals and some other magnets set the film's thinning and inner displacements and each slab's far face, which DFT holds as they are. r²SCAN+rVV10 in our DFT code (PAW, 480 eV, dipole correction) relaxed up to 6 Å on each side of the interface, and the same atoms of each slab alone, for up to three pairs of endings. The values are those of the pair with the highest work of separation less the cost of its two cuts, which is the potential's less what the bare slabs gain in DFT. Band edges are those of the unstrained bulk crystals in HSE06, plus any spin–orbit shift from r²SCAN in VASP, lined up by the atoms' potentials in each slab's middle, and followed to the interface along any field there.", "check_against_measurements": {"summary": "The valence offsets were compared with published measurements on 103 pairs, whatever face was measured, and the conduction offsets on 40, many of them derived from measured gaps. They were 0.91 and 0.93 eV off (root mean square). Half of the valence offsets were within 0.38 eV, but 19 missed by over 1 eV, and the worst by 3.9 eV. Sorted afterwards, those with a face that is said to be made neutral by a partly filled plane, or with a warning of a field, did no better than predicting no change, and those with a gap of over 6 eV were about 1.2 eV off. The work and the dipole are unchecked. About a fifth of the library was added after this comparison: most of its magnets, ordered alloys and semimetals, every crystal of over 24 atoms, and those with Pr, Nd or a noble gas.", "properties": {"valence offset": {"bar": "missed, with a mean error in a change of 0.92 eV, against a bar of 0.35 and 1.76 for predicting no change", "least_change_taken_as_resolved": "0.95 eV"}, "conduction offset": {"bar": "missed, with a mean error in a change of 0.70 eV, against a bar of 0.35 and 1.42 for predicting no change", "least_change_taken_as_resolved": "0.95 eV"}}}, "known_limit": "Our DFT code often warns that a k-mesh, which is shifted off Γ, lacks the crystal's symmetry. For 107 bulk crystals with that warning, the HSE06 gaps were within 0.1 eV of VASP's. Its effect on the slabs is untested.", "warnings": ["Nothing tests how far the two crystals would react in time, or whether this interface could be grown. Other faces, endings or oxygen contents can give very different values."], "caution": "Some of these results are doubtful; see the notes after them.", "substrate": {"formula": "TiO2", "space_group": "I4_1/amd", "lattice_lengths_A": [3.785, 3.785, 9.516], "face": "(112)", "cells_in_the_ending": 1, "outer_planes_before_relaxing": "O₂, Ti₂ at 1.0 Å, O₂ at 1.9 Å, O₂ at 2.3 Å", "on_the_relaxed_bare_face": "each element's outermost atom lies at a depth of 0.0 Å for O and 1.0 Å for Ti", "hse06_gap_eV": 3.59, "r2scan_rvv10_gap_without_spin_orbit_coupling_eV": 2.48, "spin_orbit_coupling_included": false, "bare_ionisation_energy_eV": 8.76, "bare_electron_affinity_eV": 5.17}, "film": {"formula": "SnO", "space_group": "P4/nmm", "lattice_lengths_A": [3.797, 3.797, 4.771], "face": "(001)", "cells_in_the_ending": 1, "outer_planes_before_relaxing": "Sn, O₂ at 1.2 Å, Sn at 2.3 Å", "on_the_relaxed_bare_face": "each element's outermost atom lies at a depth of 0.0 Å for Sn and 1.2 Å for O", "note": "The lattice lengths are the unstrained crystal's, and the bare levels the strained film's.", "hse06_gap_eV": 0.24, "r2scan_rvv10_gap_without_spin_orbit_coupling_eV": -0.01, "spin_orbit_coupling_included": true, "bare_ionisation_energy_eV": 4.33, "bare_electron_affinity_eV": 4.09}, "fit": "2 cells of SnO(001) on 1 of TiO₂(112), with [1-10] along [1-10], in 29.2 Å² and 88 atoms; the film is strained by +1.7% and −0.3% in the plane and +0.1% along its normal", "values": {"valence_offset_eV": 3.32, "conduction_offset_eV": -0.03, "work_of_separation_J_per_m2": 0.48, "shortest_distance_across_A": 2.84, "interface_dipole_eV": -1.12, "alignment": "between types I and II, as the two conduction edges are nearly level"}, "standard_errors": {"valence_offset_eV": 0.2, "conduction_offset_eV": 0.2, "interface_dipole_eV": 0.2}, "definitions": {"valence_offset_eV": "The film's valence edge less the substrate's.", "conduction_offset_eV": "The film's conduction edge less the substrate's.", "work_of_separation_J_per_m2": "The energy to part the interface into two relaxed slabs, with the film still strained.", "shortest_distance_across_A": "The shortest distance between an atom of the substrate and one of the film.", "interface_dipole_eV": "How far joining raises the film's levels against the substrate's, from where a common vacuum level puts them.", "standard_errors": "Rough allowances for tied endings, a field in a slab, charge in r²SCAN's bands or a semimetal's gap on the k-mesh. They aren't statistical, and leave out the method's own error."}, "search": ["the learned potential PET-MAD, with D3's dispersion, relaxed 32 placings, and has a work of separation of 0.45 J/m² for this one", "TiO₂ ends, before relaxing and in one cell of its face, in O₂, Ti₂ at 1.0 Å, O₂ at 1.9 Å, O₂ at 2.3 Å", "SnO ends, before relaxing and in one cell of its face, in Sn, O₂ at 1.2 Å, Sn at 2.3 Å"], "other_endings": [], "bonding": "shortest distance across 2.84 Å (Sn–O, the film's atom first); contacts within 1.17 times their covalent radii and 0.7 Å of both atoms' shortest: Sn–Ti 6.8 per nm² at 3.14 Å", "structure": {"cell_A": [[5.353, 0.0, 0.0], [0.0, 5.459, 0.0], [0.0, 0.0, 56.0]], "symbols": "O O Ti Ti O O O O Ti Ti O O O O Ti Ti O O O O Ti Ti O O O O Ti Ti O O O O Ti Ti O O O O Ti Ti O O O O Ti Ti O O Sn O O Sn Sn O O Sn Sn O O Sn Sn O O Sn Sn O O Sn Sn O O Sn Sn O O Sn Sn O O Sn Sn O O Sn Sn O O Sn", "substrate_atoms": 48, "positions_from_the_learned_potential_A": [[4.09, 4.95, 7.14], [5.28, 2.22, 7.13], [4.23, 1.0, 8.12], [5.14, 3.73, 8.12], [0.07, 0.15, 9.12], [3.95, 2.88, 9.12], [1.33, 3.52, 9.38], [2.68, 0.79, 9.38], [1.42, 5.18, 10.4], [2.59, 2.45, 10.4], [2.69, 4.19, 11.37], [1.33, 1.46, 11.37], [3.99, 2.12, 11.75], [0.02, 4.85, 11.75], [4.01, 3.83, 12.72], [5.35, 1.1, 12.72], [5.35, 2.83, 13.69], [4.01, 0.1, 13.69], [1.34, 0.79, 14.08], [2.68, 3.52, 14.08], [1.34, 2.52, 15.05], [2.68, 5.25, 15.05], [2.68, 1.52, 16.02], [1.34, 4.25, 16.02], [4.01, 4.94, 16.41], [5.35, 2.21, 16.41], [4.01, 1.21, 17.38], [5.35, 3.94, 17.38], [5.35, 0.21, 18.35], [4.01, 2.94, 18.35], [1.34, 3.62, 18.74], [2.68, 0.9, 18.74], [1.34, 5.35, 19.71], [2.68, 2.62, 19.71], [2.71, 4.34, 20.69], [1.3, 1.61, 20.69], [3.99, 2.25, 21.08], [0.02, 4.99, 21.08], [4.08, 4.01, 22.03], [5.29, 1.28, 22.03], [5.32, 2.94, 23.08], [4.04, 0.2, 23.08], [1.3, 0.89, 23.33], [2.7, 3.62, 23.32], [1.5, 2.75, 24.32], [2.51, 0.02, 24.31], [2.69, 1.58, 25.27], [1.33, 4.31, 25.27], [0.67, 4.5, 48.87], [4.68, 0.41, 47.71], [4.68, 3.14, 47.71], [3.35, 4.5, 46.57], [0.67, 4.5, 43.97], [4.68, 0.4, 42.83], [4.68, 3.13, 42.83], [3.34, 4.49, 41.68], [0.67, 4.5, 39.19], [4.68, 0.4, 38.05], [4.68, 3.13, 38.05], [3.34, 4.49, 36.91], [0.67, 4.5, 34.42], [4.68, 0.4, 33.27], [4.68, 3.13, 33.27], [3.34, 4.49, 32.13], [0.72, 4.51, 29.47], [4.69, 0.43, 28.42], [4.68, 3.16, 28.42], [3.42, 4.5, 27.2], [3.35, 1.78, 48.87], [2.01, 3.14, 47.71], [2.01, 0.41, 47.71], [0.67, 1.77, 46.57], [3.34, 1.77, 43.97], [2.0, 3.13, 42.83], [2.01, 0.4, 42.83], [0.67, 1.76, 41.68], [3.34, 1.77, 39.19], [2.0, 3.13, 38.05], [2.01, 0.4, 38.05], [0.67, 1.76, 36.91], [3.34, 1.77, 34.42], [2.0, 3.13, 33.27], [2.01, 0.4, 33.27], [0.67, 1.76, 32.13], [3.31, 1.78, 29.47], [2.02, 3.14, 28.26], [2.0, 0.41, 28.27], [0.6, 1.77, 27.2]], "relaxed_positions_A": [[4.09, 4.95, 7.14], [5.28, 2.22, 7.13], [4.23, 1.0, 8.12], [5.14, 3.73, 8.12], [0.07, 0.15, 9.12], [3.95, 2.88, 9.12], [1.33, 3.52, 9.38], [2.68, 0.79, 9.38], [1.42, 5.18, 10.4], [2.59, 2.45, 10.4], [2.69, 4.19, 11.37], [1.33, 1.46, 11.37], [3.99, 2.12, 11.75], [0.02, 4.85, 11.75], [4.01, 3.83, 12.72], [5.35, 1.1, 12.72], [5.35, 2.83, 13.69], [4.01, 0.1, 13.69], [1.34, 0.79, 14.08], [2.68, 3.52, 14.08], [1.34, 2.52, 15.05], [2.68, 5.25, 15.05], [2.68, 1.52, 16.02], [1.34, 4.25, 16.02], [4.01, 4.94, 16.41], [5.35, 2.21, 16.41], [4.01, 1.21, 17.38], [5.35, 3.94, 17.38], [5.35, 0.21, 18.35], [4.01, 2.94, 18.35], [1.34, 3.62, 18.74], [2.68, 0.9, 18.74], [1.34, 5.35, 19.71], [2.68, 2.62, 19.71], [2.7, 4.34, 20.68], [1.31, 1.61, 20.68], [4.0, 2.27, 21.07], [0.01, 5.0, 21.07], [4.07, 4.02, 22.04], [5.3, 1.29, 22.04], [5.31, 2.95, 23.09], [4.06, 0.22, 23.08], [1.33, 0.91, 23.32], [2.68, 3.64, 23.31], [1.49, 2.77, 24.32], [2.53, 0.04, 24.32], [2.69, 1.61, 25.27], [1.33, 4.34, 25.27], [0.68, 4.55, 48.66], [4.69, 0.45, 47.51], [4.69, 3.18, 47.51], [3.35, 4.55, 46.37], [0.67, 4.54, 43.77], [4.69, 0.44, 42.62], [4.69, 3.17, 42.63], [3.35, 4.54, 41.48], [0.67, 4.54, 38.99], [4.69, 0.44, 37.85], [4.69, 3.17, 37.85], [3.35, 4.54, 36.7], [0.67, 4.54, 34.22], [4.69, 0.44, 33.07], [4.69, 3.17, 33.07], [3.35, 4.54, 31.93], [0.72, 4.54, 29.44], [4.69, 0.46, 28.41], [4.68, 3.19, 28.41], [3.42, 4.53, 27.18], [3.35, 1.82, 48.66], [2.01, 3.18, 47.51], [2.01, 0.45, 47.51], [0.68, 1.82, 46.37], [3.35, 1.81, 43.77], [2.01, 3.17, 42.62], [2.01, 0.44, 42.63], [0.67, 1.81, 41.48], [3.35, 1.81, 38.99], [2.01, 3.17, 37.85], [2.01, 0.44, 37.85], [0.67, 1.81, 36.7], [3.35, 1.81, 34.22], [2.01, 3.17, 33.07], [2.01, 0.44, 33.07], [0.67, 1.81, 31.93], [3.3, 1.81, 29.44], [2.02, 3.17, 28.23], [2.0, 0.44, 28.23], [0.59, 1.8, 27.18]], "largest_force_eV_per_A": 0.015}, "notes_on_the_results": {"warnings": ["r²SCAN all but closes SnO's gap, so its edges are less sure.", "In r²SCAN's narrower gaps the two crystals' bands overlap, so charge that passes between them may make the offsets too small."]}, "run_times": ["structure search with the learned potential PET-MAD and D3 (88 atoms): 203 s on 16 vCPUs (AMD EPYC).", "r²SCAN+rVV10 potentials and edges of a bulk crystal in our DFT code, 2 runs (4 to 6 atoms): 7 s each on 16 vCPUs (Intel Xeon).", "HSE06 band edges of a bulk crystal in our DFT code, 2 runs (4 to 6 atoms): 8 s each on 16 vCPUs (AMD EPYC).", "r²SCAN+rVV10 relaxation of a slab in our DFT code, 3 runs (40 to 88 atoms): 27 to 256 s each on 16 vCPUs (AMD EPYC, Intel Xeon).", "r²SCAN+rVV10 single point of a slab in our DFT code, 3 runs (40 to 88 atoms): 17 to 60 s each on 16 vCPUs (AMD EPYC, Intel Xeon)."]}